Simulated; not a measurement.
{"property": "migration barrier, by several methods", "host": "GaP", "host_structure": "zinc-blende", "defect": "interstitial Si", "charge": 2, "unpaired_electrons": 0, "definition": "The highest point of the lowest path that was found on which the guest can travel without end in at least one direction, counted from the defect's lowest form (a form is a relaxed local minimum), at a fixed charge and spin. As for diffusion in equilibrium, the path needn't pass through that form, though a guest that starts there has to get out of it first. The guest may take a host atom's site while that atom stays beside it (within 3.3 Å for the lowest form, unless the path has a lower one, and about 4.7 Å on the way, or 0.3 Å more in the larger cell). It leaves out the energy to form the defect, and any trapping at others. That path is r²SCAN's, for travel in all three dimensions. A rough first look in r²SCAN tried the charges +4, +2 and 0. This one was taken as the lowest of those over part of the gap. It needn't be the stable one at a given Fermi level.", "in_every_method": "The structures are r²SCAN's, in fixed supercells on the host's r²SCAN lattice, and the other methods' values are at those. A method shares the doubts of those that it builds on. There is no zero-point, thermal or spin–orbit term, and the two functionals have no added dispersion term. The values are for supercells with no spin polarisation, and a state with opposite moments on two parts of the defect can be lower. A charged cell has a uniform background, and no correction, which would nearly cancel in a barrier.", "check_against_measurements": "The measured barriers were of guests and vacancies, mostly in silicon, all under 2.1 eV, and none of a halogen. RPA+ and CCSD(T) came no nearer than r²SCAN. The search can miss a lower form or path, which no later method would mend, and a measured barrier can include trapping or be along a harder direction.", "methods": [{"method": "r²SCAN", "program": "dft", "how": "Plane-wave PAW DFT, on the host's r²SCAN lattice, with the supercell fixed and all atoms free. Forms were relaxed from many starts and joined by climbing-image elastic bands, in r²SCAN at 420 eV, in 64 sites with 2×2×2 k-points. The search then went on from its low forms and hops in 216 sites with one mean-value k-point. In all it took 114 relaxations and 79 bands in r²SCAN. r²SCAN's barrier is from single points on the deciding structures, at 520 eV with 2×2×2 k-points. Those runs were made earlier, and aren't among the times below.", "known_error": "It missed 20 measured barriers in covalent semiconductors by 0.11 eV on average (at worst 0.75 too low).", "barrier_eV": 0.99}, {"method": "HSE06", "program": "dft", "how": "r²SCAN's value, plus the change from r²SCAN to HSE06 in self-consistent single points, in 64 sites at 520 eV with 2×2×2 k-points.", "known_error": "It missed 20 measured barriers in covalent semiconductors by 0.14 eV on average (at worst 0.76 too low).", "barrier_eV": 1.03}, {"method": "RPA+ on r²SCAN's orbitals", "program": "dft", "how": "r²SCAN's value, plus the change from r²SCAN to exact exchange with random-phase correlation and a local short-range correction, evaluated once on r²SCAN's orbitals. That is for the whole cell of 64 sites at 500 eV, without the cores' correlation, at the one k-point (½, ½, 0).", "known_error": "It missed 19 measured barriers in covalent semiconductors by 0.11 eV on average (at worst 0.78 too low). Another k-point moved its change by up to 0.24 eV in a test with a small gap, and by 0.03 or less in four others.", "barrier_eV": 0.87, "each_run_with_its_scf": ["14.8 minutes on 32 vCPUs, with 18 GiB", "18.9 minutes on 32 vCPUs, with 18 GiB"]}, {"method": "RPA+ on HSE06's orbitals", "program": "dft", "how": "HSE06's value, plus the change from HSE06 to exact exchange with random-phase correlation and a local short-range correction, evaluated once on HSE06's orbitals. That is for the whole cell of 64 sites at 500 eV, without the cores' correlation, at the one k-point (½, ½, 0).", "known_error": "It missed 20 measured barriers in covalent semiconductors by 0.11 eV on average (at worst 0.77 too low). Other k-points moved its change by up to 0.05 eV in five hops in Si and Ge.", "barrier_eV": 0.88, "each_run_with_its_scf": ["21.0 minutes on 32 vCPUs, with 23 GiB", "25.6 minutes on 32 vCPUs, with 23 GiB"]}, {"method": "CCSD(T) embedded in RPA+", "program": "dft", "how": "The value in RPA+ on HSE06's orbitals, plus the change when coupled cluster with singles, doubles and perturbative triples replaces it for 70 electrons on and around 1 Si, 2 Ga and 6 P, in the same cell and at the same k-point. It keeps about 8 to 11 virtual natural orbitals for each occupied one, with an MP2 correction for more. The rest of the crystal stays in RPA+.", "known_error": "It missed 20 measured barriers in covalent semiconductors by 0.11 eV on average (at worst 0.73 too low). A larger region or more virtual orbitals moved it by up to 0.03 eV in five simple closed-shell hops.", "doubts": ["Some of these results are doubtful; see the notes after them."], "barrier_eV": 0.97, "each_run_with_its_scf_and_rpa": ["67.0 minutes on 32 vCPUs, with 42 GiB", "79.2 minutes on 32 vCPUs, with 40 GiB"], "notes_on_the_results": {"doubts": ["The region's orbitals weren't clearly set apart from the rest in both structures, so the two regions may not be alike.", "The program warned of embedding_orbital_count_uncertain, as given below."]}}], "warnings_in_those_runs": {"correlation_precision": "With these settings, the correlated method runs partly below double precision.", "embedding_orbital_count_uncertain": "The ccsd_t region doesn't have a well-defined number of occupied orbitals, so its energy can jump between runs."}, "structures": {"about": "r²SCAN's places in the smaller cell, in Å, of the atoms near the change, at the minimum and then at the saddle, where like atoms are paired by nearness. The saddle needn't lie beside the minimum, so the arrows needn't show a single hop, and an atom's periodic image may be nearer to the guest than the place that is shown. A star marks CCSD(T)'s region.", "unit_cell_ang": [[5.451, 0.0, 0.0], [0.0, 5.451, 0.0], [0.0, 0.0, 5.451]], "supercell_ang": [[0.0, 0.0, 10.902], [10.902, 0.0, 0.0], [0.0, 10.902, 0.0]], "atoms": ["Si* 0.00 0.00 0.00 → 0.18 2.28 -0.19", "Ga* 0.00 2.88 0.00 → -1.46 2.06 1.46", "P* -1.36 1.36 -1.36 → -1.30 1.24 -1.53", "P* 1.36 1.36 1.36 → 1.53 1.25 1.29", "P* 1.39 4.12 -1.39 → 1.25 3.99 -1.24", "P* -1.39 4.12 1.39 → -1.65 4.40 1.65", "P* -1.36 -1.36 1.36 → -1.35 -1.38 1.35", "P* 1.36 -1.36 -1.36 → 1.39 -1.40 -1.39", "Ga* -2.73 2.73 2.73 → -3.05 3.04 3.05", "P -4.12 1.39 1.39 → -4.00 1.44 1.37", "P -1.39 1.39 4.12 → -1.37 1.44 4.01", "Ga 0.00 0.00 -2.88 → 0.08 -0.10 -2.86", "Ga 2.88 0.00 0.00 → 2.86 -0.10 -0.08", "Ga -2.88 0.00 0.00 → -2.69 -0.06 -0.06", "Ga 0.00 0.00 2.88 → 0.06 -0.06 2.69", "Ga 0.00 -2.88 0.00 → 0.02 -2.74 -0.02"]}, "run_times": ["r²SCAN single point, in the DFT code, 2 runs (65 atoms): 18 to 20 s each on 16 vCPUs (AMD EPYC).", "HSE06 single point, in the DFT code, 2 runs (65 atoms): 118 to 123 s each on 16 vCPUs (AMD EPYC).", "RPA+ single point on r²SCAN's orbitals, in the DFT code, 2 runs (65 atoms): 888 to 1,138 s each on 32 vCPUs (AMD EPYC).", "RPA+ single point on HSE06's orbitals, in the DFT code, 2 runs (65 atoms): 1,261 to 1,537 s each on 32 vCPUs (AMD EPYC).", "CCSD(T) within RPA+ single point on HSE06's orbitals, in the DFT code, 2 runs (65 atoms): 4,021 to 4,755 s each on 32 vCPUs (AMD EPYC)."]}